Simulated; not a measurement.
{"material": "F-43m InAs(110) on Pbca PdSe₂(001)", "family": "junctions of semiconductors and insulators", "design": {"substrate": "PdSe2", "film": "InAs", "fit": 1}, "method": "One abrupt interface between two stoichiometric slabs in vacuum, at 0 K, with the film strained to the substrate. Indices are on the axes of each space group's standard setting. Each crystal was relaxed beforehand in r²SCAN+rVV10 in VASP. The learned potential PET-MAD ranked its faces and endings, and with D3 chose the arrangement, and but for magnetic metals and some other magnets set the film's thinning and inner displacements and each slab's far face, which DFT holds as they are. r²SCAN+rVV10 in our DFT code (PAW, 480 eV, dipole correction) relaxed up to 6 Å on each side of the interface, and the same atoms of each slab alone, for up to three pairs of endings. The values are those of the pair with the highest work of separation less the cost of its two cuts, which is the potential's less what the bare slabs gain in DFT. Band edges are those of the unstrained bulk crystals in HSE06, plus any spin–orbit shift, lined up by the atoms' potentials in each slab's middle, and followed to the interface along any field there. The spin–orbit shifts of PdSe₂ and InAs are HSE06's own, on that build. They're how far the whole zone's edges move, against the mean potential, when the coupling is turned on.", "check_against_measurements": {"summary": "The valence offsets were compared with published measurements on 103 pairs, whatever face was measured, and the conduction offsets on 40, many of them derived from measured gaps. They were 0.91 and 0.93 eV off (root mean square). Half of the valence offsets were within 0.38 eV, but 19 missed by over 1 eV, and the worst by 3.9 eV. Sorted afterwards, those with a face that is said to be made neutral by a partly filled plane, or with a warning of a field, did no better than predicting no change, and those with a gap of over 6 eV were about 1.2 eV off. The work and the dipole are unchecked. About a fifth of the library was added after this comparison: most of its magnets, ordered alloys and semimetals, every crystal of over 24 atoms, and those with Pr, Nd or a noble gas.", "properties": {"valence offset": {"bar": "missed, with a mean error in a change of 0.92 eV, against a bar of 0.35 and 1.76 for predicting no change", "least_change_taken_as_resolved": "0.95 eV"}, "conduction offset": {"bar": "missed, with a mean error in a change of 0.70 eV, against a bar of 0.35 and 1.42 for predicting no change", "least_change_taken_as_resolved": "0.95 eV"}}}, "known_limit": "Our DFT code often warns that a k-mesh, which is shifted off Γ, lacks the crystal's symmetry. For 107 bulk crystals with that warning, the HSE06 gaps were within 0.1 eV of VASP's. Its effect on the slabs is untested.", "warnings": ["Nothing tests how far the two crystals would react in time, or whether this interface could be grown. Other faces, endings or oxygen contents can give very different values."], "caution": "Some of these results are doubtful; see the notes after them.", "substrate": {"formula": "PdSe2", "space_group": "Pbca", "lattice_lengths_A": [5.777, 5.901, 7.745], "face": "(001)", "cells_in_the_ending": 1, "outer_planes_before_relaxing": "Se₂, Pd₂ at 0.7 Å, Se₂ at 1.4 Å", "on_the_relaxed_bare_face": "each element's outermost atom lies at a depth of 0.0 Å for Se and 0.8 Å for Pd", "hse06_gap_eV": 0.6, "r2scan_rvv10_gap_without_spin_orbit_coupling_eV": 0.07, "spin_orbit_coupling_included": true, "bare_ionisation_energy_eV": 5.09, "bare_electron_affinity_eV": 4.49}, "film": {"formula": "InAs", "space_group": "F-43m", "lattice_lengths_A": [6.088, 6.088, 6.088], "face": "(110)", "cells_in_the_ending": 1, "outer_planes_before_relaxing": "InAs, InAs at 2.2 Å", "on_the_relaxed_bare_face": "each element's outermost atom lies at a depth of 0.0 Å for As and 0.7 Å for In", "note": "The lattice lengths are the unstrained crystal's, and the bare levels the strained film's.", "hse06_gap_eV": 0.27, "r2scan_rvv10_gap_without_spin_orbit_coupling_eV": 0.12, "spin_orbit_coupling_included": true, "bare_ionisation_energy_eV": 5.09, "bare_electron_affinity_eV": 4.82}, "fit": "4 cells of InAs(110) on 3 of PdSe₂(001), with [001] along [010], in 102.3 Å² and 196 atoms; the film is strained by +0.7% and −3.1% in the plane and +1.4% along its normal", "values": {"valence_offset_eV": -0.06, "conduction_offset_eV": -0.38, "work_of_separation_J_per_m2": 0.28, "shortest_distance_across_A": 3.24, "interface_dipole_eV": -0.05, "alignment": "between types I and II, as the two valence edges are nearly level"}, "standard_errors": {"valence_offset_eV": 0.2, "conduction_offset_eV": 0.2, "interface_dipole_eV": 0.2}, "definitions": {"valence_offset_eV": "The film's valence edge less the substrate's.", "conduction_offset_eV": "The film's conduction edge less the substrate's.", "work_of_separation_J_per_m2": "The energy to part the interface into two relaxed slabs, with the film still strained.", "shortest_distance_across_A": "The shortest distance between an atom of the substrate and one of the film.", "interface_dipole_eV": "How far joining raises the film's levels against the substrate's, from where a common vacuum level puts them.", "standard_errors": "Rough allowances for tied endings, a field in a slab, charge in r²SCAN's bands or a semimetal's gap on the k-mesh. They aren't statistical, and leave out the method's own error."}, "search": ["the learned potential PET-MAD, with D3's dispersion, relaxed 32 placings, and has a work of separation of 0.27 J/m² for this one", "PdSe₂ ends, before relaxing and in one cell of its face, in Se₂, Pd₂ at 0.7 Å, Se₂ at 1.4 Å", "InAs ends, before relaxing and in one cell of its face, in InAs, InAs at 2.2 Å"], "other_endings": [], "bonding": "shortest distance across 3.24 Å (In–Se, the film's atom first); contacts within 1.17 times their covalent radii and 0.7 Å of both atoms' shortest: none", "structure": {"cell_A": [[0.0, 5.901, 0.0], [-17.33, 0.0, 0.0], [0.0, 0.0, 60.48]], "symbols": "Se Se Pd Pd Se Se Se Se Pd Pd Se Se Se Se Pd Pd Se Se Se Se Pd Pd Se Se Se Se Pd Pd Se Se Se Se Pd Pd Se Se Se Se Pd Pd Se Se Se Se Pd Pd Se Se Se Se Pd Pd Se Se Se Se Pd Pd Se Se Se Se Pd Pd Se Se Se Se Pd Pd Se Se Se Se Pd Pd Se Se Se Se Pd Pd Se Se Se Se Pd Pd Se Se Se Se Pd Pd Se Se Se Se Pd Pd Se Se Se Se Pd Pd Se Se In As In As In As In As In As In As In As In As In As In As In As In As In As In As In As In As In As In As In As In As In As In As In As In As In As In As In As In As In As In As In As In As In As In As In As In As In As In As In As In As In As In As In As In As", "substrate_atoms": 108, "positions_from_the_learned_potential_A": [[-6.41, 5.23, 7.38], [-8.03, 2.28, 7.38], [-8.64, 0.04, 8.17], [-11.58, 2.99, 8.17], [-10.91, 0.72, 8.83], [-9.3, 3.67, 8.83], [-8.02, 0.69, 11.19], [-6.42, 3.64, 11.19], [-11.55, 0.0, 11.9], [-8.67, 2.95, 11.9], [-9.31, 5.2, 12.62], [-10.91, 2.25, 12.62], [-6.42, 5.2, 15.05], [-8.02, 2.25, 15.05], [-8.67, 0.0, 15.77], [-11.55, 2.95, 15.77], [-10.91, 0.7, 16.49], [-9.31, 3.65, 16.49], [-8.02, 0.7, 18.92], [-6.42, 3.65, 18.92], [-11.55, 0.0, 19.64], [-8.67, 2.95, 19.64], [-9.31, 5.2, 20.36], [-10.91, 2.25, 20.36], [-6.42, 5.2, 22.79], [-8.02, 2.25, 22.79], [-8.67, 0.0, 23.52], [-11.55, 2.95, 23.52], [-10.91, 0.69, 24.22], [-9.3, 3.64, 24.23], [-8.02, 0.71, 26.67], [-6.43, 3.66, 26.7], [-11.56, 0.02, 27.18], [-8.71, 2.98, 27.32], [-9.37, 5.22, 28.05], [-10.97, 2.28, 27.95], [-0.63, 5.23, 7.38], [-2.25, 2.28, 7.38], [-2.86, 0.04, 8.17], [-5.8, 2.99, 8.17], [-5.13, 0.72, 8.83], [-3.52, 3.67, 8.83], [-2.25, 0.69, 11.19], [-0.64, 3.64, 11.19], [-5.78, 0.0, 11.9], [-2.89, 2.95, 11.9], [-3.53, 5.2, 12.62], [-5.13, 2.25, 12.62], [-0.65, 5.2, 15.05], [-2.24, 2.25, 15.05], [-2.89, 0.0, 15.77], [-5.78, 2.95, 15.77], [-5.13, 0.7, 16.49], [-3.53, 3.65, 16.49], [-2.24, 0.7, 18.92], [-0.65, 3.65, 18.92], [-5.78, 0.0, 19.64], [-2.89, 2.95, 19.64], [-3.53, 5.2, 20.36], [-5.13, 2.25, 20.36], [-0.65, 5.2, 22.79], [-2.24, 2.25, 22.79], [-2.89, 0.0, 23.52], [-5.78, 2.95, 23.52], [-5.14, 0.69, 24.23], [-3.54, 3.64, 24.22], [-2.23, 0.67, 26.55], [-0.62, 3.64, 26.54], [-5.76, 0.01, 27.35], [-2.89, 2.95, 27.2], [-3.51, 5.16, 27.97], [-5.07, 2.26, 28.07], [-12.19, 5.23, 7.38], [-13.8, 2.28, 7.38], [-14.41, 0.04, 8.17], [-0.02, 2.99, 8.17], [-16.69, 0.72, 8.83], [-15.08, 3.67, 8.83], [-13.8, 0.69, 11.19], [-12.2, 3.64, 11.19], [0.0, 0.0, 11.9], [-14.44, 2.95, 11.9], [-15.09, 5.2, 12.62], [-16.68, 2.25, 12.62], [-12.2, 5.2, 15.05], [-13.8, 2.25, 15.05], [-14.44, 0.0, 15.77], [0.0, 2.95, 15.77], [-16.68, 0.7, 16.49], [-15.09, 3.65, 16.49], [-13.8, 0.7, 18.92], [-12.2, 3.65, 18.92], [0.0, 0.0, 19.64], [-14.44, 2.95, 19.64], [-15.09, 5.2, 20.36], [-16.68, 2.25, 20.36], [-12.2, 5.2, 22.79], [-13.8, 2.25, 22.79], [-14.44, 0.0, 23.52], [0.0, 2.95, 23.52], [-16.69, 0.69, 24.22], [-15.09, 3.64, 24.21], [-13.83, 0.68, 26.54], [-12.24, 3.67, 26.5], [-17.31, 0.0, 27.25], [-14.49, 2.95, 27.24], [-15.08, 5.18, 28.0], [-16.73, 2.26, 28.04], [-0.63, 2.11, 52.37], [-2.8, 0.83, 53.1], [-2.79, 5.5, 50.74], [-0.63, 4.02, 50.62], [-0.63, 2.52, 48.44], [-2.8, 1.03, 48.5], [-2.8, 5.49, 46.29], [-0.63, 4.01, 46.29], [-4.96, 2.54, 44.11], [-2.8, 1.06, 44.11], [-2.8, 5.49, 41.93], [-4.96, 4.01, 41.93], [-0.63, 2.54, 39.75], [-2.8, 1.06, 39.75], [-2.8, 5.49, 37.57], [-0.63, 4.01, 37.57], [-0.65, 2.54, 35.41], [-2.81, 1.05, 35.37], [-2.83, 5.59, 33.09], [-0.65, 4.1, 33.27], [-0.61, 2.23, 31.49], [-2.75, 0.95, 30.76], [-4.97, 2.11, 52.37], [-7.13, 0.83, 53.1], [-7.12, 5.5, 50.74], [-4.96, 4.02, 50.62], [-4.96, 2.52, 48.44], [-7.13, 1.03, 48.5], [-7.13, 5.49, 46.29], [-4.96, 4.01, 46.29], [-9.3, 2.54, 44.11], [-7.13, 1.06, 44.11], [-7.13, 5.49, 41.93], [-9.3, 4.01, 41.93], [-4.96, 2.54, 39.75], [-7.13, 1.06, 39.75], [-7.13, 5.49, 37.57], [-4.96, 4.01, 37.57], [-4.97, 2.57, 35.37], [-7.12, 1.03, 35.36], [-7.13, 5.53, 33.11], [-4.96, 4.04, 33.17], [-5.0, 2.2, 31.31], [-7.14, 0.8, 30.74], [-9.3, 2.11, 52.37], [-11.46, 0.83, 53.1], [-11.46, 5.5, 50.74], [-9.29, 4.02, 50.62], [-9.3, 2.52, 48.44], [-11.46, 1.03, 48.5], [-11.46, 5.49, 46.29], [-9.3, 4.01, 46.29], [-13.63, 2.54, 44.11], [-11.46, 1.06, 44.11], [-11.46, 5.49, 41.93], [-13.63, 4.01, 41.93], [-9.3, 2.54, 39.75], [-11.46, 1.06, 39.75], [-11.46, 5.49, 37.57], [-9.3, 4.01, 37.57], [-9.28, 2.53, 35.41], [-11.45, 1.04, 35.38], [-11.44, 5.48, 33.18], [-9.28, 3.99, 33.21], [-9.3, 2.1, 31.42], [-11.48, 0.76, 30.82], [-13.63, 2.11, 52.37], [-15.8, 0.83, 53.1], [-15.79, 5.5, 50.74], [-13.62, 4.02, 50.62], [-13.63, 2.52, 48.44], [-15.79, 1.03, 48.5], [-15.8, 5.49, 46.29], [-13.63, 4.01, 46.29], [-0.63, 2.54, 44.11], [-15.8, 1.06, 44.11], [-15.8, 5.49, 41.93], [-0.63, 4.01, 41.93], [-13.63, 2.54, 39.75], [-15.8, 1.06, 39.75], [-15.8, 5.49, 37.57], [-13.63, 4.01, 37.57], [-13.62, 2.52, 35.43], [-15.8, 1.06, 35.4], [-15.78, 5.52, 33.19], [-13.62, 4.02, 33.26], [-13.6, 2.13, 31.49], [-15.8, 0.88, 30.87]], "relaxed_positions_A": [[-6.41, 5.23, 7.38], [-8.03, 2.28, 7.38], [-8.64, 0.04, 8.17], [-11.58, 2.99, 8.17], [-10.91, 0.72, 8.83], [-9.3, 3.67, 8.83], [-8.02, 0.69, 11.19], [-6.42, 3.64, 11.19], [-11.55, 0.0, 11.9], [-8.67, 2.95, 11.9], [-9.31, 5.2, 12.62], [-10.91, 2.25, 12.62], [-6.42, 5.2, 15.05], [-8.02, 2.25, 15.05], [-8.67, 0.0, 15.77], [-11.55, 2.95, 15.77], [-10.91, 0.7, 16.49], [-9.31, 3.65, 16.49], [-8.02, 0.7, 18.92], [-6.42, 3.65, 18.92], [-11.55, 0.0, 19.64], [-8.67, 2.95, 19.64], [-9.31, 5.2, 20.36], [-10.91, 2.25, 20.36], [-6.42, 5.2, 22.79], [-8.02, 2.25, 22.79], [-8.67, 0.0, 23.52], [-11.55, 2.95, 23.52], [-10.9, 0.7, 24.23], [-9.31, 3.65, 24.24], [-8.02, 0.72, 26.69], [-6.44, 3.68, 26.71], [-11.57, 0.02, 27.23], [-8.7, 2.98, 27.34], [-9.37, 5.21, 28.07], [-10.96, 2.29, 27.98], [-0.63, 5.23, 7.38], [-2.25, 2.28, 7.38], [-2.86, 0.04, 8.17], [-5.8, 2.99, 8.17], [-5.13, 0.72, 8.83], [-3.52, 3.67, 8.83], [-2.25, 0.69, 11.19], [-0.64, 3.64, 11.19], [-5.78, 0.0, 11.9], [-2.89, 2.95, 11.9], [-3.53, 5.2, 12.62], [-5.13, 2.25, 12.62], [-0.65, 5.2, 15.05], [-2.24, 2.25, 15.05], [-2.89, 0.0, 15.77], [-5.78, 2.95, 15.77], [-5.13, 0.7, 16.49], [-3.53, 3.65, 16.49], [-2.24, 0.7, 18.92], [-0.65, 3.65, 18.92], [-5.78, 0.0, 19.64], [-2.89, 2.95, 19.64], [-3.53, 5.2, 20.36], [-5.13, 2.25, 20.36], [-0.65, 5.2, 22.79], [-2.24, 2.25, 22.79], [-2.89, 0.0, 23.52], [-5.78, 2.95, 23.52], [-5.14, 0.7, 24.23], [-3.54, 3.65, 24.23], [-2.23, 0.68, 26.59], [-0.63, 3.66, 26.55], [-5.76, 0.02, 27.39], [-2.89, 2.95, 27.21], [-3.52, 5.16, 28.01], [-5.06, 2.27, 28.08], [-12.19, 5.23, 7.38], [-13.8, 2.28, 7.38], [-14.41, 0.04, 8.17], [-0.02, 2.99, 8.17], [-16.69, 0.72, 8.83], [-15.08, 3.67, 8.83], [-13.8, 0.69, 11.19], [-12.2, 3.64, 11.19], [0.0, 0.0, 11.9], [-14.44, 2.95, 11.9], [-15.09, 5.2, 12.62], [-16.68, 2.25, 12.62], [-12.2, 5.2, 15.05], [-13.8, 2.25, 15.05], [-14.44, 0.0, 15.77], [0.0, 2.95, 15.77], [-16.68, 0.7, 16.49], [-15.09, 3.65, 16.49], [-13.8, 0.7, 18.92], [-12.2, 3.65, 18.92], [0.0, 0.0, 19.64], [-14.44, 2.95, 19.64], [-15.09, 5.2, 20.36], [-16.68, 2.25, 20.36], [-12.2, 5.2, 22.79], [-13.8, 2.25, 22.79], [-14.44, 0.0, 23.52], [0.0, 2.95, 23.52], [-16.68, 0.7, 24.23], [-15.09, 3.65, 24.23], [-13.83, 0.7, 26.57], [-12.24, 3.69, 26.53], [-17.32, 0.0, 27.29], [-14.48, 2.95, 27.27], [-15.08, 5.18, 28.04], [-16.72, 2.26, 28.07], [-0.63, 2.12, 52.38], [-2.79, 0.84, 53.1], [-2.79, 5.51, 50.74], [-0.62, 4.03, 50.62], [-0.63, 2.53, 48.44], [-2.79, 1.04, 48.5], [-2.79, 5.5, 46.3], [-0.63, 4.02, 46.3], [-4.96, 2.55, 44.11], [-2.79, 1.07, 44.11], [-2.79, 5.5, 41.93], [-4.96, 4.02, 41.93], [-0.63, 2.55, 39.75], [-2.79, 1.07, 39.75], [-2.79, 5.5, 37.57], [-0.63, 4.02, 37.57], [-0.65, 2.54, 35.41], [-2.81, 1.05, 35.36], [-2.82, 5.59, 33.08], [-0.65, 4.1, 33.28], [-0.6, 2.24, 31.48], [-2.75, 0.96, 30.75], [-4.96, 2.12, 52.38], [-7.12, 0.84, 53.1], [-7.12, 5.51, 50.74], [-4.95, 4.03, 50.62], [-4.96, 2.53, 48.44], [-7.12, 1.04, 48.5], [-7.13, 5.5, 46.3], [-4.96, 4.02, 46.3], [-9.29, 2.55, 44.11], [-7.13, 1.07, 44.11], [-7.13, 5.5, 41.93], [-9.29, 4.02, 41.93], [-4.96, 2.55, 39.75], [-7.13, 1.07, 39.75], [-7.13, 5.5, 37.57], [-4.96, 4.02, 37.57], [-4.97, 2.57, 35.38], [-7.11, 1.04, 35.35], [-7.14, 5.52, 33.1], [-4.96, 4.04, 33.17], [-5.0, 2.18, 31.32], [-7.14, 0.79, 30.72], [-9.29, 2.12, 52.38], [-11.46, 0.84, 53.1], [-11.45, 5.51, 50.74], [-9.29, 4.03, 50.62], [-9.29, 2.53, 48.44], [-11.46, 1.04, 48.5], [-11.46, 5.5, 46.3], [-9.29, 4.02, 46.3], [-13.62, 2.55, 44.11], [-11.46, 1.07, 44.11], [-11.46, 5.5, 41.93], [-13.62, 4.02, 41.93], [-9.29, 2.55, 39.75], [-11.46, 1.07, 39.75], [-11.46, 5.5, 37.57], [-9.29, 4.02, 37.57], [-9.27, 2.53, 35.41], [-11.44, 1.04, 35.38], [-11.44, 5.48, 33.18], [-9.28, 3.98, 33.21], [-9.3, 2.08, 31.41], [-11.48, 0.75, 30.81], [-13.63, 2.12, 52.38], [-15.79, 0.84, 53.1], [-15.78, 5.51, 50.74], [-13.62, 4.03, 50.62], [-13.62, 2.53, 48.44], [-15.79, 1.04, 48.5], [-15.79, 5.5, 46.3], [-13.62, 4.02, 46.3], [-0.63, 2.55, 44.11], [-15.79, 1.07, 44.11], [-15.79, 5.5, 41.93], [-0.63, 4.02, 41.93], [-13.62, 2.55, 39.75], [-15.79, 1.07, 39.75], [-15.79, 5.5, 37.57], [-13.62, 4.02, 37.57], [-13.62, 2.52, 35.43], [-15.8, 1.07, 35.39], [-15.77, 5.51, 33.19], [-13.61, 4.01, 33.26], [-13.59, 2.12, 31.47], [-15.8, 0.87, 30.88]], "largest_force_eV_per_A": 0.038}, "notes_on_the_results": {"warnings": ["In r²SCAN's narrower gaps the two crystals' bands overlap, so charge that passes between them may make the offsets too small.", "The comparison with measurements had no search of the whole zone, and took every spin–orbit shift from r²SCAN, so it doesn't test how the edges of PdSe₂ and InAs are found here."]}, "run_times": ["structure search with the learned potential PET-MAD and D3 (196 atoms): 264 s on 16 vCPUs (AMD EPYC).", "r²SCAN+rVV10 potentials and edges of a bulk crystal in our DFT code, 2 runs (2 to 12 atoms): 4 to 7 s each on 16 vCPUs (AMD EPYC).", "HSE06 band edges of a bulk crystal in our DFT code, 2 runs (2 to 12 atoms): 6 to 19 s each on 16 vCPUs (AMD EPYC).", "r²SCAN+rVV10 relaxation of a slab in our DFT code, 3 runs (88 to 196 atoms): 145 to 2,152 s each on 16 vCPUs (Intel Xeon).", "r²SCAN+rVV10 single point of a slab in our DFT code, 3 runs (88 to 196 atoms): 141 to 1,054 s each on 16 vCPUs (AMD EPYC, Intel Xeon).", "HSE06 band edges of PdSe₂, at listed points and over the zone, in our DFT code (12 atoms): 21 s on 16 vCPUs (AMD EPYC).", "HSE06 band edges of PdSe₂ over the zone, without and with spin–orbit coupling, each started from r²SCAN, in our DFT code (12 atoms): 339 s on 16 vCPUs (Intel Xeon).", "HSE06 band edges of InAs, at listed points and over the zone, in our DFT code (2 atoms): 9 s on 16 vCPUs (AMD EPYC).", "HSE06 band edges of InAs over the zone, without and with spin–orbit coupling, each started from r²SCAN, in our DFT code (2 atoms): 99 s on 16 vCPUs (Intel Xeon)."]}